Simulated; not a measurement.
{"material": "P-4m2 HgCdTe₂(100) [zincblende (110)] on Pnma Mg₂SiO₄(010)", "family": "junctions of semiconductors and insulators", "design": {"substrate": "Mg2SiO4", "film": "HgCdTe2", "fit": 1}, "method": "One abrupt interface between two stoichiometric slabs in vacuum, at 0 K, with the film strained to the substrate. Indices are on the axes of each space group's standard setting. Each crystal was relaxed beforehand in r²SCAN+rVV10 in VASP. The learned potential PET-MAD ranked its faces and endings, and with D3 chose the arrangement, and but for magnetic metals and some other magnets set the film's thinning and inner displacements and each slab's far face, which DFT holds as they are. r²SCAN+rVV10 in our DFT code (PAW, 480 eV, dipole correction) relaxed up to 6 Å on each side of the interface, and the same atoms of each slab alone, for up to three pairs of endings. The values are those of the pair with the highest work of separation less the cost of its two cuts, which is the potential's less what the bare slabs gain in DFT. Band edges are those of the unstrained bulk crystals in HSE06, plus any spin–orbit shift from r²SCAN in VASP, lined up by the atoms' potentials in each slab's middle, and followed to the interface along any field there.", "check_against_measurements": {"summary": "The valence offsets were compared with published measurements on 103 pairs, whatever face was measured, and the conduction offsets on 40, many of them derived from measured gaps. They were 0.91 and 0.93 eV off (root mean square). Half of the valence offsets were within 0.38 eV, but 19 missed by over 1 eV, and the worst by 3.9 eV. Sorted afterwards, those with a face that is said to be made neutral by a partly filled plane, or with a warning of a field, did no better than predicting no change, and those with a gap of over 6 eV were about 1.2 eV off. The work and the dipole are unchecked. About a fifth of the library was added after this comparison: most of its magnets, ordered alloys and semimetals, every crystal of over 24 atoms, and those with Pr, Nd or a noble gas.", "properties": {"valence offset": {"bar": "missed, with a mean error in a change of 0.92 eV, against a bar of 0.35 and 1.76 for predicting no change", "least_change_taken_as_resolved": "0.95 eV"}, "conduction offset": {"bar": "missed, with a mean error in a change of 0.70 eV, against a bar of 0.35 and 1.42 for predicting no change", "least_change_taken_as_resolved": "0.95 eV"}}}, "warnings": ["Spin–orbit coupling may close or invert HgCdTe₂'s gap, which these edges don't allow for, so they may be out by a few tenths of an eV.", "Under this face, HgCdTe₂'s ordered cell has planes with unlike shares of Hg and Cd, where a random alloy's are alike. So its bare levels and the values belong to this ordering and ending, and needn't be the alloy's.", "Only those faces of Mg₂SiO₄ that have small cells were tried, so it may have one of lower energy.", "HgCdTe₂ is a small ordered cell, which stands for a crystal whose mixed atoms are usually disordered. Its gap and band edges may differ from a random one's by a few tenths of an eV.", "Nothing tests how far the two crystals would react in time, or whether this interface could be grown. Other faces, endings or oxygen contents can give very different values."], "caution": "Some of these results are doubtful; see the notes after them.", "substrate": {"formula": "Mg2SiO4", "space_group": "Pnma", "lattice_lengths_A": [10.116, 5.941, 4.739], "face": "(010)", "cells_in_the_ending": 1, "outer_planes_before_relaxing": "MgO₂, Mg₂Si₂O₄ at 1.5 Å, Mg₂O₂ at 2.9 Å (the cut goes through a plane of Mg₂O₄, and leaves it partly filled, with MgO₂)", "on_the_relaxed_bare_face": "each element's outermost atom lies at a depth of 0.0 Å for O, 0.2 Å for Mg and 1.3 Å for Si", "hse06_gap_eV": 6.78, "r2scan_rvv10_gap_without_spin_orbit_coupling_eV": 5.67, "spin_orbit_coupling_included": false, "bare_ionisation_energy_eV": 7.76, "bare_electron_affinity_eV": 0.98}, "film": {"formula": "HgCdTe2", "space_group": "P-4m2", "lattice_lengths_A": [4.609, 4.609, 6.555], "face": "(100)", "cells_in_the_ending": 1, "outer_planes_before_relaxing": "CdTe, HgTe at 2.3 Å", "on_the_relaxed_bare_face": "each element's outermost atom lies at a depth of 0.0 Å for Te, 0.8 Å for Cd and 2.3 Å for Hg", "note": "The lattice lengths are the unstrained crystal's, and the bare levels the strained film's.", "hse06_gap_eV": 0.43, "r2scan_rvv10_gap_without_spin_orbit_coupling_eV": 0.29, "spin_orbit_coupling_included": true, "bare_ionisation_energy_eV": 5.15, "bare_electron_affinity_eV": 4.71}, "fit": "3 cells of HgCdTe₂(100) on 2 of Mg₂SiO₄(010), with [010] along [001], in 95.9 Å² and 256 atoms; the film is strained by +2.9% and +2.8% in the plane and −2.5% along its normal", "values": {"valence_offset_eV": 2.59, "conduction_offset_eV": -3.76, "work_of_separation_J_per_m2": 0.77, "shortest_distance_across_A": 2.13, "interface_dipole_eV": -0.02, "alignment": "straddling (type I), with the lower conduction edge in HgCdTe₂ and the higher valence edge in HgCdTe₂"}, "standard_errors": {}, "definitions": {"valence_offset_eV": "The film's valence edge less the substrate's.", "conduction_offset_eV": "The film's conduction edge less the substrate's.", "work_of_separation_J_per_m2": "The energy to part the interface into two relaxed slabs, with the film still strained.", "shortest_distance_across_A": "The shortest distance between an atom of the substrate and one of the film.", "interface_dipole_eV": "How far joining raises the film's levels against the substrate's, from where a common vacuum level puts them."}, "search": ["the learned potential PET-MAD, with D3's dispersion, relaxed 32 placings of 2 pairs of endings, and has a work of separation of 0.80 J/m² for this one", "Mg₂SiO₄ ends, before relaxing and in one cell of its face, in MgO₂, Mg₂Si₂O₄ at 1.5 Å, Mg₂O₂ at 2.9 Å (the cut goes through a plane of Mg₂O₄, and leaves it partly filled, with MgO₂)", "HgCdTe₂ ends, before relaxing and in one cell of its face, in CdTe, HgTe at 2.3 Å", "HgCdTe₂'s indices are on its ordered cell's axes, and its (100) is the (110) face of its parent zincblende"], "other_endings": ["in the same DFT with HgCdTe₂ ending in HgTe, CdTe at 2.3 Å, which ranks 0.25 J/m² behind: valence offset +2.68 eV, conduction offset −3.67 eV, dipole +0.14 eV and work of separation 0.52 J/m², with a bare ionisation energy of 5.22 eV for HgCdTe₂ and Te–O nearest across (its joined cell's furthest atom, of Hg, moved 1.24 Å; less sure, for a rearranged joined cell)"], "bonding": "shortest distance across 2.13 Å (Cd–O, the film's atom first); contacts within 1.17 times their covalent radii and 0.7 Å of both atoms' shortest: Cd–O 3.1 per nm² at 2.13–2.42 Å, Te–Mg 3.1 per nm² at 2.72–2.87 Å", "structure": {"cell_A": [[4.739, 0.0, 0.0], [0.0, 20.231, 0.0], [0.0, 0.0, 56.0]], "symbols": "Mg O O Mg Mg Si Si O O O O O O Mg Mg O O Mg Mg Si Si O O O O O O Mg Mg O O Mg Mg Si Si O O O O O O Mg Mg O O Mg Mg Si Si O O O O O O Mg Mg O O Mg Mg Si Si O O O O O O Mg Mg O O Mg Mg Si Si O O O O O O Mg Mg O O Mg Mg Si Si O O O O O O Mg Mg O O Mg Mg Si Si O O O O O O Mg Mg O O Mg Mg Si Si O O O O O O Mg Mg O O Mg Mg Si Si O O O O O O Mg Mg O O Mg Mg Si Si O O O O O O Mg Mg O O Mg Mg Si Si O O O O O O Mg Mg O O Mg Mg Si Si O O O O O O Mg Mg O O Mg Mg Si Si O O O O O O Mg Hg Te Cd Te Hg Te Cd Te Hg Te Cd Te Hg Te Cd Te Hg Te Cd Te Hg Te Cd Te Hg Te Cd Te Hg Te Cd Te Hg Te Cd Te Hg Te Cd Te Hg Te Cd Te Hg Te Cd Te Hg Te Cd Te Hg Te Cd Te Hg Te Cd Te", "substrate_atoms": 196, "positions_from_the_learned_potential_A": [[2.09, 5.65, 6.73], [1.82, 7.7, 6.89], [1.06, 3.77, 6.59], [0.11, 7.46, 8.31], [2.24, 2.26, 7.98], [2.21, 9.01, 7.85], [0.25, 4.17, 7.91], [0.85, 5.67, 8.22], [1.59, 0.41, 7.7], [3.81, 9.07, 7.98], [3.36, 4.26, 7.85], [0.95, 3.33, 9.16], [1.42, 8.57, 9.28], [0.12, 0.09, 9.23], [2.31, 5.0, 9.51], [3.62, 6.71, 9.69], [3.43, 1.7, 9.6], [0.03, 2.77, 10.93], [2.36, 7.91, 10.92], [2.75, 0.95, 10.9], [4.37, 5.99, 10.95], [3.67, 4.49, 10.93], [3.48, 9.59, 10.91], [1.13, 0.96, 10.88], [1.24, 5.96, 10.96], [3.43, 1.65, 12.23], [3.68, 6.71, 12.23], [2.37, 5.06, 12.42], [0.0, 0.0, 12.42], [1.31, 8.46, 12.6], [1.06, 3.4, 12.6], [4.7, 7.32, 13.9], [2.41, 2.26, 13.9], [2.02, 9.16, 13.9], [0.35, 4.11, 13.9], [1.05, 5.61, 13.9], [1.32, 0.55, 13.9], [3.64, 9.19, 13.9], [3.47, 4.13, 13.9], [1.06, 3.4, 15.2], [1.31, 8.46, 15.2], [0.0, 0.0, 15.39], [2.37, 5.06, 15.39], [3.68, 6.71, 15.57], [3.43, 1.65, 15.57], [0.04, 2.8, 16.87], [2.33, 7.85, 16.87], [2.72, 0.95, 16.87], [4.39, 6.01, 16.87], [3.69, 4.51, 16.87], [3.42, 9.57, 16.87], [1.1, 0.93, 16.87], [1.27, 5.98, 16.87], [3.43, 1.65, 18.17], [3.68, 6.71, 18.17], [2.37, 5.06, 18.36], [0.0, 0.0, 18.36], [1.31, 8.46, 18.54], [1.06, 3.4, 18.54], [4.7, 7.32, 19.84], [2.41, 2.26, 19.84], [2.02, 9.16, 19.84], [0.35, 4.11, 19.84], [1.05, 5.61, 19.84], [1.32, 0.55, 19.84], [3.64, 9.19, 19.84], [3.47, 4.13, 19.84], [1.06, 3.4, 21.14], [1.31, 8.46, 21.14], [0.0, 0.0, 21.33], [2.37, 5.06, 21.33], [3.68, 6.71, 21.51], [3.43, 1.65, 21.51], [0.01, 2.78, 22.76], [2.35, 7.91, 22.82], [2.72, 0.93, 22.8], [4.38, 5.99, 22.8], [3.66, 4.5, 22.79], [3.46, 9.57, 22.82], [1.1, 0.97, 22.82], [1.25, 5.98, 22.82], [3.43, 1.69, 24.08], [3.69, 6.63, 24.13], [2.32, 5.08, 24.31], [4.73, 0.03, 24.43], [1.37, 8.46, 24.45], [0.97, 3.48, 24.43], [0.13, 7.41, 25.62], [2.22, 2.22, 25.54], [2.14, 9.1, 25.81], [0.24, 4.03, 25.79], [0.93, 5.53, 25.98], [1.42, 0.52, 25.84], [3.74, 9.02, 25.73], [3.37, 4.07, 25.82], [0.99, 3.17, 26.96], [1.53, 8.12, 26.98], [2.21, 4.73, 27.35], [2.09, 15.77, 6.73], [1.82, 17.82, 6.89], [1.06, 13.88, 6.59], [0.11, 17.57, 8.31], [2.24, 12.38, 7.98], [2.21, 19.12, 7.85], [0.25, 14.29, 7.91], [0.85, 15.78, 8.22], [1.59, 10.53, 7.7], [3.81, 19.18, 7.98], [3.36, 14.38, 7.85], [0.95, 13.45, 9.16], [1.42, 18.69, 9.28], [0.12, 10.2, 9.23], [2.31, 15.12, 9.51], [3.62, 16.82, 9.69], [3.43, 11.82, 9.6], [0.03, 12.88, 10.93], [2.36, 18.03, 10.92], [2.75, 11.06, 10.9], [4.37, 16.11, 10.95], [3.67, 14.6, 10.93], [3.48, 19.71, 10.91], [1.13, 11.08, 10.88], [1.24, 16.07, 10.96], [3.43, 11.77, 12.23], [3.68, 16.83, 12.23], [2.37, 15.17, 12.42], [0.0, 10.12, 12.42], [1.31, 18.58, 12.6], [1.06, 13.52, 12.6], [4.7, 17.44, 13.9], [2.41, 12.38, 13.9], [2.02, 19.28, 13.9], [0.35, 14.22, 13.9], [1.05, 15.72, 13.9], [1.32, 10.66, 13.9], [3.64, 19.3, 13.9], [3.47, 14.25, 13.9], [1.06, 13.52, 15.2], [1.31, 18.58, 15.2], [0.0, 10.12, 15.39], [2.37, 15.17, 15.39], [3.68, 16.83, 15.57], [3.43, 11.77, 15.57], [0.04, 12.91, 16.87], [2.33, 17.97, 16.87], [2.72, 11.07, 16.87], [4.39, 16.12, 16.87], [3.69, 14.62, 16.87], [3.42, 19.68, 16.87], [1.1, 11.04, 16.87], [1.27, 16.1, 16.87], [3.43, 11.77, 18.17], [3.68, 16.83, 18.17], [2.37, 15.17, 18.36], [0.0, 10.12, 18.36], [1.31, 18.58, 18.54], [1.06, 13.52, 18.54], [4.7, 17.44, 19.84], [2.41, 12.38, 19.84], [2.02, 19.28, 19.84], [0.35, 14.22, 19.84], [1.05, 15.72, 19.84], [1.32, 10.66, 19.84], [3.64, 19.3, 19.84], [3.47, 14.25, 19.84], [1.06, 13.52, 21.14], [1.31, 18.58, 21.14], [0.0, 10.12, 21.33], [2.37, 15.17, 21.33], [3.68, 16.83, 21.51], [3.43, 11.77, 21.51], [0.06, 12.92, 22.85], [2.32, 17.97, 22.83], [2.75, 11.06, 22.83], [4.37, 16.09, 22.8], [3.67, 14.61, 22.8], [3.43, 19.69, 22.8], [1.13, 11.05, 22.84], [1.25, 16.1, 22.84], [3.48, 11.79, 24.1], [3.63, 16.8, 24.08], [2.37, 15.18, 24.41], [0.06, 10.17, 24.46], [1.28, 18.66, 24.4], [1.06, 13.6, 24.5], [4.72, 17.57, 25.53], [2.33, 12.42, 25.69], [2.03, 19.24, 25.79], [0.3, 14.2, 25.84], [0.89, 15.75, 25.92], [1.55, 10.61, 25.82], [3.62, 19.21, 25.7], [3.44, 14.15, 25.78], [0.96, 13.33, 27.03], [1.4, 18.26, 26.91], [1.52, 16.53, 27.66], [3.64, 5.61, 48.67], [1.27, 0.14, 49.41], [1.26, 1.74, 47.08], [3.63, 3.35, 47.01], [3.63, 5.16, 44.78], [1.26, 0.04, 44.78], [1.26, 1.78, 42.53], [3.63, 3.39, 42.53], [3.63, 5.16, 40.28], [1.26, 0.04, 40.28], [1.26, 1.78, 38.03], [3.63, 3.39, 38.04], [3.63, 5.16, 35.79], [1.26, 0.04, 35.79], [1.26, 1.78, 33.54], [3.63, 3.39, 33.54], [3.66, 5.54, 31.63], [1.3, 20.18, 31.11], [0.93, 2.04, 29.25], [3.33, 3.57, 29.5], [3.64, 19.1, 48.67], [1.27, 13.63, 49.41], [1.26, 15.23, 47.08], [3.63, 16.84, 47.01], [3.63, 18.64, 44.78], [1.26, 13.53, 44.78], [1.26, 15.26, 42.53], [3.63, 16.87, 42.53], [3.63, 18.64, 40.28], [1.26, 13.53, 40.28], [1.26, 15.26, 38.03], [3.63, 16.87, 38.04], [3.63, 18.64, 35.79], [1.26, 13.53, 35.79], [1.26, 15.26, 33.54], [3.63, 16.87, 33.54], [3.8, 18.4, 31.11], [1.24, 13.34, 31.5], [0.1, 13.53, 28.98], [3.83, 16.25, 29.1], [3.64, 12.36, 48.67], [1.27, 6.88, 49.41], [1.26, 8.49, 47.08], [3.63, 10.09, 47.01], [3.63, 11.9, 44.78], [1.26, 6.79, 44.78], [1.26, 8.52, 42.53], [3.63, 10.13, 42.53], [3.63, 11.9, 40.28], [1.26, 6.79, 40.28], [1.26, 8.52, 38.03], [3.63, 10.13, 38.04], [3.63, 11.9, 35.79], [1.26, 6.79, 35.79], [1.26, 8.52, 33.54], [3.63, 10.13, 33.54], [3.53, 11.72, 31.32], [1.26, 7.07, 31.08], [1.27, 9.14, 28.9], [3.69, 10.71, 28.75]], "relaxed_positions_A": [[2.09, 5.65, 6.73], [1.82, 7.7, 6.89], [1.06, 3.77, 6.59], [0.11, 7.46, 8.31], [2.24, 2.26, 7.98], [2.21, 9.01, 7.85], [0.25, 4.17, 7.91], [0.85, 5.67, 8.22], [1.59, 0.41, 7.7], [3.81, 9.07, 7.98], [3.36, 4.26, 7.85], [0.95, 3.33, 9.16], [1.42, 8.57, 9.28], [0.12, 0.09, 9.23], [2.31, 5.0, 9.51], [3.62, 6.71, 9.69], [3.43, 1.7, 9.6], [0.03, 2.77, 10.93], [2.36, 7.91, 10.92], [2.75, 0.95, 10.9], [4.37, 5.99, 10.95], [3.67, 4.49, 10.93], [3.48, 9.59, 10.91], [1.13, 0.96, 10.88], [1.24, 5.96, 10.96], [3.43, 1.65, 12.23], [3.68, 6.71, 12.23], [2.37, 5.06, 12.42], [0.0, 0.0, 12.42], [1.31, 8.46, 12.6], [1.06, 3.4, 12.6], [4.7, 7.32, 13.9], [2.41, 2.26, 13.9], [2.02, 9.16, 13.9], [0.35, 4.11, 13.9], [1.05, 5.61, 13.9], [1.32, 0.55, 13.9], [3.64, 9.19, 13.9], [3.47, 4.13, 13.9], [1.06, 3.4, 15.2], [1.31, 8.46, 15.2], [0.0, 0.0, 15.39], [2.37, 5.06, 15.39], [3.68, 6.71, 15.57], [3.43, 1.65, 15.57], [0.04, 2.8, 16.87], [2.33, 7.85, 16.87], [2.72, 0.95, 16.87], [4.39, 6.01, 16.87], [3.69, 4.51, 16.87], [3.42, 9.57, 16.87], [1.1, 0.93, 16.87], [1.27, 5.98, 16.87], [3.43, 1.65, 18.17], [3.68, 6.71, 18.17], [2.37, 5.06, 18.36], [0.0, 0.0, 18.36], [1.31, 8.46, 18.54], [1.06, 3.4, 18.54], [4.7, 7.32, 19.84], [2.41, 2.26, 19.84], [2.02, 9.16, 19.84], [0.35, 4.11, 19.84], [1.05, 5.61, 19.84], [1.32, 0.55, 19.84], [3.64, 9.19, 19.84], [3.47, 4.13, 19.84], [1.06, 3.4, 21.14], [1.31, 8.46, 21.14], [0.0, 0.0, 21.33], [2.37, 5.06, 21.33], [3.68, 6.71, 21.51], [3.43, 1.65, 21.51], [0.01, 2.78, 22.75], [2.35, 7.91, 22.81], [2.72, 0.93, 22.81], [4.38, 5.99, 22.8], [3.65, 4.5, 22.8], [3.47, 9.57, 22.83], [1.11, 0.97, 22.84], [1.25, 5.98, 22.83], [3.44, 1.69, 24.08], [3.69, 6.64, 24.14], [2.32, 5.08, 24.3], [4.73, 0.04, 24.43], [1.37, 8.47, 24.46], [0.98, 3.48, 24.43], [0.12, 7.4, 25.6], [2.23, 2.23, 25.53], [2.14, 9.1, 25.81], [0.25, 4.04, 25.79], [0.93, 5.54, 25.99], [1.43, 0.54, 25.89], [3.74, 9.03, 25.75], [3.37, 4.08, 25.83], [0.99, 3.18, 26.97], [1.54, 8.1, 26.98], [2.22, 4.76, 27.34], [2.09, 15.77, 6.73], [1.82, 17.82, 6.89], [1.06, 13.88, 6.59], [0.11, 17.57, 8.31], [2.24, 12.38, 7.98], [2.21, 19.12, 7.85], [0.25, 14.29, 7.91], [0.85, 15.78, 8.22], [1.59, 10.53, 7.7], [3.81, 19.18, 7.98], [3.36, 14.38, 7.85], [0.95, 13.45, 9.16], [1.42, 18.69, 9.28], [0.12, 10.2, 9.23], [2.31, 15.12, 9.51], [3.62, 16.82, 9.69], [3.43, 11.82, 9.6], [0.03, 12.88, 10.93], [2.36, 18.03, 10.92], [2.75, 11.06, 10.9], [4.37, 16.11, 10.95], [3.67, 14.6, 10.93], [3.48, 19.71, 10.91], [1.13, 11.08, 10.88], [1.24, 16.07, 10.96], [3.43, 11.77, 12.23], [3.68, 16.83, 12.23], [2.37, 15.17, 12.42], [0.0, 10.12, 12.42], [1.31, 18.58, 12.6], [1.06, 13.52, 12.6], [4.7, 17.44, 13.9], [2.41, 12.38, 13.9], [2.02, 19.28, 13.9], [0.35, 14.22, 13.9], [1.05, 15.72, 13.9], [1.32, 10.66, 13.9], [3.64, 19.3, 13.9], [3.47, 14.25, 13.9], [1.06, 13.52, 15.2], [1.31, 18.58, 15.2], [0.0, 10.12, 15.39], [2.37, 15.17, 15.39], [3.68, 16.83, 15.57], [3.43, 11.77, 15.57], [0.04, 12.91, 16.87], [2.33, 17.97, 16.87], [2.72, 11.07, 16.87], [4.39, 16.12, 16.87], [3.69, 14.62, 16.87], [3.42, 19.68, 16.87], [1.1, 11.04, 16.87], [1.27, 16.1, 16.87], [3.43, 11.77, 18.17], [3.68, 16.83, 18.17], [2.37, 15.17, 18.36], [0.0, 10.12, 18.36], [1.31, 18.58, 18.54], [1.06, 13.52, 18.54], [4.7, 17.44, 19.84], [2.41, 12.38, 19.84], [2.02, 19.28, 19.84], [0.35, 14.22, 19.84], [1.05, 15.72, 19.84], [1.32, 10.66, 19.84], [3.64, 19.3, 19.84], [3.47, 14.25, 19.84], [1.06, 13.52, 21.14], [1.31, 18.58, 21.14], [0.0, 10.12, 21.33], [2.37, 15.17, 21.33], [3.68, 16.83, 21.51], [3.43, 11.77, 21.51], [0.05, 12.92, 22.83], [2.32, 17.99, 22.82], [2.75, 11.06, 22.83], [4.37, 16.1, 22.81], [3.66, 14.61, 22.81], [3.44, 19.69, 22.81], [1.13, 11.05, 22.85], [1.25, 16.1, 22.85], [3.47, 11.79, 24.11], [3.63, 16.81, 24.09], [2.37, 15.18, 24.4], [0.06, 10.17, 24.46], [1.29, 18.68, 24.42], [1.05, 13.6, 24.51], [4.73, 17.58, 25.53], [2.32, 12.42, 25.68], [2.04, 19.25, 25.82], [0.29, 14.21, 25.85], [0.89, 15.76, 25.92], [1.54, 10.61, 25.85], [3.63, 19.22, 25.73], [3.43, 14.16, 25.8], [0.95, 13.34, 27.05], [1.41, 18.26, 26.93], [1.56, 16.52, 27.64], [3.59, 5.59, 48.65], [1.22, 0.11, 49.39], [1.21, 1.72, 47.05], [3.58, 3.33, 46.99], [3.58, 5.13, 44.75], [1.21, 0.02, 44.75], [1.21, 1.75, 42.5], [3.58, 3.36, 42.51], [3.58, 5.13, 40.26], [1.21, 0.02, 40.26], [1.21, 1.75, 38.01], [3.58, 3.36, 38.01], [3.58, 5.13, 35.76], [1.21, 0.02, 35.76], [1.21, 1.75, 33.52], [3.58, 3.36, 33.52], [3.61, 5.52, 31.61], [1.27, 20.19, 31.06], [0.92, 2.01, 29.09], [3.32, 3.52, 29.5], [3.59, 19.08, 48.65], [1.22, 13.6, 49.39], [1.21, 15.21, 47.05], [3.58, 16.81, 46.99], [3.58, 18.62, 44.75], [1.21, 13.51, 44.75], [1.21, 15.24, 42.5], [3.58, 16.85, 42.51], [3.58, 18.62, 40.26], [1.21, 13.51, 40.26], [1.21, 15.24, 38.01], [3.58, 16.85, 38.01], [3.58, 18.62, 35.76], [1.21, 13.51, 35.76], [1.21, 15.24, 33.52], [3.58, 16.85, 33.52], [3.77, 18.42, 31.1], [1.31, 13.35, 31.46], [0.06, 13.56, 28.97], [3.86, 16.26, 29.13], [3.59, 12.33, 48.65], [1.22, 6.86, 49.39], [1.21, 8.46, 47.05], [3.58, 10.07, 46.99], [3.58, 11.88, 44.75], [1.21, 6.76, 44.75], [1.21, 8.5, 42.5], [3.58, 10.11, 42.51], [3.58, 11.88, 40.26], [1.21, 6.76, 40.26], [1.21, 8.5, 38.01], [3.58, 10.11, 38.01], [3.58, 11.88, 35.76], [1.21, 6.76, 35.76], [1.21, 8.5, 33.52], [3.58, 10.11, 33.52], [3.65, 11.76, 31.34], [1.22, 7.04, 31.06], [1.24, 9.16, 28.85], [3.65, 10.71, 28.77]], "largest_force_eV_per_A": 0.079}, "notes_on_the_results": {"warnings": ["Mg₂SiO₄'s bare levels, and so the dipole, are those of its partly filled plane, and may be far from a real surface's. So may the line-up, where the crystals hardly bond.", "The joined cell has rearranged, moving an atom of Mg in Mg₂SiO₄ by 1.6 Å and an atom of Cd in HgCdTe₂ by 2.0 Å, and another search could end elsewhere."]}, "run_times": ["structure search with the learned potential PET-MAD and D3 (256 atoms): 884 s on 16 vCPUs (AMD EPYC).", "r²SCAN+rVV10 potentials and edges of a bulk crystal in our DFT code, 2 runs (4 to 28 atoms): 4 to 7 s each on 16 vCPUs (AMD EPYC, Intel Xeon).", "HSE06 band edges of a bulk crystal in our DFT code, 2 runs (4 to 28 atoms): 8 to 14 s each on 16 vCPUs (AMD EPYC, Intel Xeon).", "r²SCAN+rVV10 relaxation of a slab in our DFT code, 5 runs (60 to 256 atoms): 75 to 3,073 s each on 16 vCPUs (AMD EPYC, Intel Xeon).", "r²SCAN+rVV10 single point of a slab in our DFT code, 2 runs (256 atoms): 507 to 538 s each on 60 vCPUs (Intel Xeon).", "r²SCAN+rVV10 single point of a slab in our DFT code, 3 runs (60 to 196 atoms): 146 to 405 s each on 16 vCPUs (Intel Xeon)."]}